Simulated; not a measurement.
{"material": "R3m BaTiO₃(11-20) on R-3m Bi₂Te₃(0001)", "family": "junctions of semiconductors and insulators", "design": {"substrate": "Bi2Te3", "film": "BaTiO3 R3m", "fit": 1}, "method": "One abrupt interface between two stoichiometric slabs in vacuum, at 0 K, with the film strained to the substrate. Indices are on the axes of each space group's standard setting. Each crystal was relaxed beforehand in r²SCAN+rVV10 in VASP. The learned potential PET-MAD ranked its faces and endings, and with D3 chose the arrangement, and but for magnetic metals and some other magnets set the film's thinning and inner displacements and each slab's far face, which DFT holds as they are. r²SCAN+rVV10 in our DFT code (PAW, 480 eV, dipole correction) relaxed up to 6 Å on each side of the interface, and the same atoms of each slab alone, for up to three pairs of endings. The values are those of the pair with the highest work of separation less the cost of its two cuts, which is the potential's less what the bare slabs gain in DFT. Band edges are those of the unstrained bulk crystals in HSE06, plus any spin–orbit shift, lined up by the atoms' potentials in each slab's middle, and followed to the interface along any field there. The spin–orbit shifts of Bi₂Te₃ are HSE06's own, on that build. They're how far the whole zone's edges move, against the mean potential, when the coupling is turned on. The spin–orbit shifts of BaTiO₃ are from r²SCAN in VASP.", "check_against_measurements": {"summary": "The valence offsets were compared with published measurements on 103 pairs, whatever face was measured, and the conduction offsets on 40, many of them derived from measured gaps. They were 0.91 and 0.93 eV off (root mean square). Half of the valence offsets were within 0.38 eV, but 19 missed by over 1 eV, and the worst by 3.9 eV. Sorted afterwards, those with a face that is said to be made neutral by a partly filled plane, or with a warning of a field, did no better than predicting no change, and those with a gap of over 6 eV were about 1.2 eV off. The work and the dipole are unchecked. About a fifth of the library was added after this comparison: most of its magnets, ordered alloys and semimetals, every crystal of over 24 atoms, and those with Pr, Nd or a noble gas.", "properties": {"valence offset": {"bar": "missed, with a mean error in a change of 0.92 eV, against a bar of 0.35 and 1.76 for predicting no change", "least_change_taken_as_resolved": "0.95 eV"}, "conduction offset": {"bar": "missed, with a mean error in a change of 0.70 eV, against a bar of 0.35 and 1.42 for predicting no change", "least_change_taken_as_resolved": "0.95 eV"}}}, "known_limit": "Our DFT code often warns that a k-mesh, which is shifted off Γ, lacks the crystal's symmetry. For 107 bulk crystals with that warning, the HSE06 gaps were within 0.1 eV of VASP's. Its effect on the slabs is untested.", "warnings": ["Nothing tests how far the two crystals would react in time, or whether this interface could be grown. Other faces, endings or oxygen contents can give very different values."], "caution": "Some of these results are doubtful; see the notes after them.", "substrate": {"formula": "Bi2Te3", "space_group": "R-3m", "lattice_lengths_A": [4.393, 4.393, 31.582], "face": "(0001)", "cells_in_the_ending": 1, "outer_planes_before_relaxing": "Te, Bi at 1.7 Å", "on_the_relaxed_bare_face": "each element's outermost atom lies at a depth of 0.0 Å for Te and 1.7 Å for Bi", "hse06_gap_eV": 0.08, "r2scan_rvv10_gap_without_spin_orbit_coupling_eV": 0.72, "spin_orbit_coupling_included": true, "bare_ionisation_energy_eV": 5.29, "bare_electron_affinity_eV": 5.21}, "film": {"formula": "BaTiO3", "space_group": "R3m", "lattice_lengths_A": [5.654, 5.654, 6.944], "face": "(11-20)", "cells_in_the_ending": 1, "outer_planes_before_relaxing": "O, BaTiO at 1.4 Å, O₂ at 2.8 Å (the cut goes through a plane of O₂, and leaves it partly filled, with O)", "on_the_relaxed_bare_face": "each element's outermost atom lies at a depth of 0.0 Å for O, 1.1 Å for Ba and 1.3 Å for Ti", "note": "The lattice lengths are the unstrained crystal's, and the bare levels the strained film's.", "hse06_gap_eV": 3.67, "r2scan_rvv10_gap_without_spin_orbit_coupling_eV": 2.6, "spin_orbit_coupling_included": true, "bare_ionisation_energy_eV": 7.31, "bare_electron_affinity_eV": 3.64}, "fit": "4 cells of BaTiO₃(11-20) on 5 of Bi₂Te₃(0001), with [1-10-1] along [10-10], in 83.6 Å² and 215 atoms; the film is strained by −3.0% and −4.9% in the plane and +2.8% along its normal", "values": {"valence_offset_eV": -2.12, "conduction_offset_eV": 1.46, "work_of_separation_J_per_m2": 0.33, "shortest_distance_across_A": 3.2, "interface_dipole_eV": -0.1, "alignment": "straddling (type I), with the lower conduction edge in Bi₂Te₃ and the higher valence edge in Bi₂Te₃"}, "standard_errors": {}, "definitions": {"valence_offset_eV": "The film's valence edge less the substrate's.", "conduction_offset_eV": "The film's conduction edge less the substrate's.", "work_of_separation_J_per_m2": "The energy to part the interface into two relaxed slabs, with the film still strained.", "shortest_distance_across_A": "The shortest distance between an atom of the substrate and one of the film.", "interface_dipole_eV": "How far joining raises the film's levels against the substrate's, from where a common vacuum level puts them."}, "search": ["the learned potential PET-MAD, with D3's dispersion, relaxed 32 placings, and has a work of separation of 0.38 J/m² for this one", "Bi₂Te₃ ends, before relaxing and in one cell of its face, in Te, Bi at 1.7 Å", "BaTiO₃ ends, before relaxing and in one cell of its face, in O, BaTiO at 1.4 Å, O₂ at 2.8 Å (the cut goes through a plane of O₂, and leaves it partly filled, with O)"], "other_endings": [], "bonding": "shortest distance across 3.20 Å (O–Te, the film's atom first); contacts within 1.17 times their covalent radii and 0.7 Å of both atoms' shortest: Ba–Te 3.6 per nm² at 3.67–3.80 Å", "structure": {"cell_A": [[0.0, 7.609, 0.0], [-10.983, -3.805, 0.0], [0.0, 0.0, 64.0]], "symbols": "Te Bi Te Bi Te Te Bi Te Bi Te Te Bi Te Bi Te Te Bi Te Bi Te Te Bi Te Bi Te Te Bi Te Bi Te Te Bi Te Bi Te Te Bi Te Bi Te Te Bi Te Bi Te Te Bi Te Bi Te Te Bi Te Bi Te Te Bi Te Bi Te Te Bi Te Bi Te Te Bi Te Bi Te Te Bi Te Bi Te O Ba Ti O O O Ba Ti O O O Ba Ti O O O Ba Ti O O O Ba Ti O O O Ba Ti O O O Ba Ti O O O Ba Ti O O O Ba Ti O O O Ba Ti O O O Ba Ti O O O Ba Ti O O O Ba Ti O O O Ba Ti O O O Ba Ti O O O Ba Ti O O O Ba Ti O O O Ba Ti O O O Ba Ti O O O Ba Ti O O O Ba Ti O O O Ba Ti O O O Ba Ti O O O Ba Ti O O O Ba Ti O O O Ba Ti O O O Ba Ti O O O Ba Ti O O", "substrate_atoms": 75, "positions_from_the_learned_potential_A": [[-8.78, 0.0, 6.55], [-6.58, 1.27, 8.25], [-8.78, 2.54, 10.32], [-8.79, 0.0, 12.35], [-6.59, 1.27, 14.07], [-8.79, 2.54, 17.09], [-6.59, 3.8, 18.81], [-6.59, 1.27, 20.84], [-8.79, 2.54, 22.88], [-6.59, 3.8, 24.6], [-6.59, 1.27, 27.61], [-8.79, 2.54, 29.33], [-8.78, 0.02, 31.39], [-6.59, 1.23, 33.45], [-8.83, 2.54, 35.06], [-4.39, 0.0, 6.55], [-2.19, 1.27, 8.25], [-4.39, 2.54, 10.32], [-4.39, 0.0, 12.35], [-2.2, 1.27, 14.07], [-4.39, 2.54, 17.09], [-2.2, 3.8, 18.81], [-2.2, 1.27, 20.84], [-4.39, 2.54, 22.88], [-2.2, 3.8, 24.6], [-2.2, 1.27, 27.61], [-4.39, 2.54, 29.33], [-4.37, 0.01, 31.42], [-2.2, 1.27, 33.48], [-4.41, 2.53, 35.17], [-6.58, 3.81, 6.55], [-4.39, 5.08, 8.25], [-6.59, -1.26, 10.32], [-6.59, 3.8, 12.35], [-4.39, 5.07, 14.07], [-6.59, -1.27, 17.09], [-4.39, -0.0, 18.81], [-4.39, 5.07, 20.84], [-6.59, -1.27, 22.88], [-4.39, -0.0, 24.6], [-4.39, 5.07, 27.61], [-6.59, -1.27, 29.33], [-6.61, 3.8, 31.34], [-4.41, 5.03, 33.37], [-6.57, -1.28, 35.08], [-10.98, -3.8, 6.55], [-8.78, -2.53, 8.25], [-10.98, -1.26, 10.32], [-10.98, -3.8, 12.35], [-8.79, -2.54, 14.07], [-10.98, -1.27, 17.09], [-8.79, -0.0, 18.81], [-8.79, -2.54, 20.84], [-10.98, -1.27, 22.88], [-8.79, -0.0, 24.6], [-8.79, -2.54, 27.61], [-0.0, 2.54, 29.33], [-0.02, -0.01, 31.39], [-8.8, -2.52, 33.4], [-10.92, -1.27, 35.19], [-2.19, 3.81, 6.55], [-10.98, 1.27, 8.25], [-2.19, 6.34, 10.32], [-2.2, 3.8, 12.35], [-0.0, 5.07, 14.07], [-2.2, 6.34, 17.09], [-0.0, 7.61, 18.81], [-0.0, 5.07, 20.84], [-2.2, 6.34, 22.88], [-0.0, 7.61, 24.6], [-10.98, 1.27, 27.61], [-2.2, 6.34, 29.33], [-2.2, 3.81, 31.35], [-0.01, 5.01, 33.42], [-2.24, 6.33, 35.05], [-7.15, 4.43, 57.45], [-8.51, 2.53, 56.38], [-5.97, 4.43, 56.16], [-5.57, 2.53, 56.31], [-7.1, 4.43, 54.76], [-4.3, 4.43, 54.78], [-5.78, 2.53, 53.29], [-3.12, 4.43, 53.35], [-8.44, 2.53, 53.33], [-4.34, 4.43, 51.91], [-7.08, 4.44, 51.85], [-8.53, 2.52, 50.42], [-5.85, 4.4, 50.42], [-5.69, 2.53, 50.43], [-7.08, 4.43, 49.0], [-4.34, 4.44, 48.94], [-5.78, 2.52, 47.52], [-3.11, 4.4, 47.52], [-8.43, 2.53, 47.52], [-4.34, 4.43, 46.1], [-7.08, 4.44, 46.04], [-8.53, 2.52, 44.61], [-5.85, 4.4, 44.61], [-5.69, 2.53, 44.62], [-7.09, 4.42, 43.21], [-4.35, 4.42, 43.12], [-5.78, 2.52, 41.74], [-3.13, 4.42, 41.69], [-8.44, 2.52, 41.7], [-4.3, 4.44, 40.25], [-7.1, 4.45, 40.29], [-8.51, 2.52, 38.68], [-5.95, 4.43, 38.9], [-5.58, 2.52, 38.83], [-7.11, 4.39, 37.58], [-1.66, 0.63, 57.45], [-3.02, 6.34, 56.38], [-0.47, 0.63, 56.16], [-0.08, 6.34, 56.31], [-1.61, 0.63, 54.76], [-9.79, -3.18, 54.78], [-0.28, 6.33, 53.29], [-8.61, 4.43, 53.35], [-2.95, 6.34, 53.33], [-9.83, -3.17, 51.91], [-1.59, 0.63, 51.85], [-3.04, 6.32, 50.42], [-0.36, 0.6, 50.42], [-0.2, 6.33, 50.43], [-1.59, 0.63, 49.0], [-9.83, -3.17, 48.94], [-0.29, 6.32, 47.52], [-8.6, 4.4, 47.52], [-2.94, 6.33, 47.52], [-9.83, -3.17, 46.1], [-1.59, 0.63, 46.04], [-3.04, 6.32, 44.61], [-0.36, 0.6, 44.61], [-0.2, 6.33, 44.62], [-1.6, 0.62, 43.21], [-9.85, -3.19, 43.12], [-0.28, 6.32, 41.75], [-8.62, 4.43, 41.69], [-2.95, 6.33, 41.73], [-9.78, -3.18, 40.24], [-1.61, 0.61, 40.3], [-3.01, 6.33, 38.62], [-0.46, 0.62, 38.91], [-0.09, 6.33, 38.76], [-1.63, 0.64, 37.6], [-7.15, 0.63, 57.45], [-8.51, -1.27, 56.38], [-5.97, 0.63, 56.16], [-5.57, -1.27, 56.31], [-7.1, 0.63, 54.76], [-4.3, 0.63, 54.78], [-5.78, -1.28, 53.29], [-3.12, 0.63, 53.35], [-8.44, -1.27, 53.33], [-4.34, 0.63, 51.91], [-7.08, 0.63, 51.85], [-8.53, -1.29, 50.42], [-5.85, 0.6, 50.42], [-5.69, -1.28, 50.43], [-7.08, 0.63, 49.0], [-4.34, 0.63, 48.94], [-5.78, -1.29, 47.52], [-3.11, 0.6, 47.52], [-8.43, -1.28, 47.52], [-4.34, 0.63, 46.1], [-7.08, 0.63, 46.04], [-8.53, -1.29, 44.61], [-5.85, 0.6, 44.61], [-5.69, -1.28, 44.62], [-7.09, 0.62, 43.21], [-4.35, 0.62, 43.12], [-5.78, -1.29, 41.75], [-3.12, 0.61, 41.69], [-8.45, -1.28, 41.75], [-4.29, 0.6, 40.25], [-7.1, 0.59, 40.29], [-8.52, -1.28, 38.49], [-5.96, 0.62, 38.9], [-5.57, -1.28, 38.72], [-7.12, 0.65, 37.59], [-1.66, 4.43, 57.45], [-3.02, 2.53, 56.38], [-0.47, 4.43, 56.16], [-0.08, 2.53, 56.31], [-1.61, 4.43, 54.76], [-9.79, 0.63, 54.78], [-0.28, 2.53, 53.29], [-8.61, 0.63, 53.35], [-2.95, 2.53, 53.33], [-9.83, 0.63, 51.91], [-1.59, 4.44, 51.85], [-3.04, 2.52, 50.42], [-0.36, 4.4, 50.42], [-0.2, 2.53, 50.43], [-1.59, 4.43, 49.0], [-9.83, 0.63, 48.94], [-0.29, 2.52, 47.52], [-8.6, 0.6, 47.52], [-2.94, 2.53, 47.52], [-9.83, 0.63, 46.1], [-1.59, 4.44, 46.04], [-3.04, 2.52, 44.61], [-0.36, 4.4, 44.61], [-0.2, 2.53, 44.62], [-1.6, 4.42, 43.21], [-9.85, 0.63, 43.12], [-0.28, 2.52, 41.74], [-8.62, 0.61, 41.69], [-2.95, 2.52, 41.7], [-9.78, 0.61, 40.24], [-1.61, 4.43, 40.29], [-3.02, 2.52, 38.62], [-0.46, 4.42, 38.9], [-0.08, 2.52, 38.8], [-1.62, 4.4, 37.59]], "relaxed_positions_A": [[-8.78, 0.0, 6.55], [-6.58, 1.27, 8.25], [-8.78, 2.54, 10.32], [-8.79, 0.0, 12.35], [-6.59, 1.27, 14.07], [-8.79, 2.54, 17.09], [-6.59, 3.8, 18.81], [-6.59, 1.27, 20.84], [-8.79, 2.54, 22.88], [-6.59, 3.8, 24.6], [-6.59, 1.27, 27.61], [-8.79, 2.54, 29.33], [-8.78, 0.0, 31.38], [-6.59, 1.21, 33.45], [-8.83, 2.52, 35.08], [-4.39, 0.0, 6.55], [-2.19, 1.27, 8.25], [-4.39, 2.54, 10.32], [-4.39, 0.0, 12.35], [-2.2, 1.27, 14.07], [-4.39, 2.54, 17.09], [-2.2, 3.8, 18.81], [-2.2, 1.27, 20.84], [-4.39, 2.54, 22.88], [-2.2, 3.8, 24.6], [-2.2, 1.27, 27.61], [-4.39, 2.54, 29.33], [-4.38, 0.01, 31.4], [-2.2, 1.24, 33.45], [-4.4, 2.52, 35.15], [-6.58, 3.81, 6.55], [-4.39, 5.08, 8.25], [-6.59, -1.26, 10.32], [-6.59, 3.8, 12.35], [-4.39, 5.07, 14.07], [-6.59, -1.27, 17.09], [-4.39, 0.0, 18.81], [-4.39, 5.07, 20.84], [-6.59, -1.27, 22.88], [-4.39, 0.0, 24.6], [-4.39, 5.07, 27.61], [-6.59, -1.27, 29.33], [-6.6, 3.79, 31.33], [-4.4, 5.06, 33.36], [-6.56, -1.3, 35.11], [-10.98, -3.8, 6.55], [-8.78, -2.53, 8.25], [-10.98, -1.26, 10.32], [-10.98, -3.8, 12.35], [-8.79, -2.54, 14.07], [-10.98, -1.27, 17.09], [-8.79, 0.0, 18.81], [-8.79, -2.54, 20.84], [-10.98, -1.27, 22.88], [-8.79, 0.0, 24.6], [-8.79, -2.54, 27.61], [0.0, 2.54, 29.33], [-0.01, -0.01, 31.38], [-8.79, -2.53, 33.4], [-10.94, -1.29, 35.15], [-2.19, 3.81, 6.55], [-10.98, 1.27, 8.25], [-2.19, 6.34, 10.32], [-2.2, 3.8, 12.35], [0.0, 5.07, 14.07], [-2.2, 6.34, 17.09], [0.0, 7.61, 18.81], [0.0, 5.07, 20.84], [-2.2, 6.34, 22.88], [0.0, 7.61, 24.6], [-10.98, 1.27, 27.61], [-2.2, 6.34, 29.33], [-2.2, 3.79, 31.34], [-0.0, 5.02, 33.39], [-2.22, 6.31, 35.06], [-7.15, 4.43, 57.47], [-8.51, 2.53, 56.4], [-5.97, 4.43, 56.18], [-5.57, 2.53, 56.33], [-7.1, 4.43, 54.78], [-4.3, 4.43, 54.8], [-5.78, 2.53, 53.31], [-3.12, 4.43, 53.37], [-8.44, 2.53, 53.35], [-4.34, 4.44, 51.93], [-7.08, 4.44, 51.87], [-8.53, 2.52, 50.44], [-5.85, 4.4, 50.44], [-5.69, 2.53, 50.45], [-7.08, 4.44, 49.02], [-4.34, 4.44, 48.96], [-5.78, 2.52, 47.54], [-3.11, 4.4, 47.54], [-8.43, 2.53, 47.54], [-4.34, 4.44, 46.12], [-7.08, 4.44, 46.06], [-8.53, 2.52, 44.63], [-5.85, 4.4, 44.63], [-5.69, 2.53, 44.64], [-7.09, 4.42, 43.22], [-4.35, 4.42, 43.13], [-5.77, 2.52, 41.75], [-3.12, 4.42, 41.72], [-8.44, 2.52, 41.71], [-4.3, 4.44, 40.27], [-7.1, 4.45, 40.3], [-8.5, 2.52, 38.74], [-5.95, 4.42, 38.9], [-5.58, 2.52, 38.81], [-7.14, 4.4, 37.6], [-1.66, 0.63, 57.47], [-3.02, 6.34, 56.4], [-0.47, 0.63, 56.18], [-0.08, 6.34, 56.33], [-1.61, 0.63, 54.78], [-9.79, -3.18, 54.8], [-0.28, 6.33, 53.31], [-8.61, 4.43, 53.37], [-2.95, 6.34, 53.35], [-9.83, -3.17, 51.93], [-1.59, 0.63, 51.87], [-3.04, 6.32, 50.44], [-0.36, 0.6, 50.44], [-0.2, 6.33, 50.45], [-1.59, 0.63, 49.02], [-9.83, -3.17, 48.96], [-0.29, 6.32, 47.54], [-8.6, 4.4, 47.54], [-2.94, 6.33, 47.54], [-9.83, -3.17, 46.12], [-1.59, 0.63, 46.06], [-3.04, 6.32, 44.63], [-0.36, 0.6, 44.63], [-0.2, 6.33, 44.64], [-1.6, 0.62, 43.22], [-9.84, -3.19, 43.13], [-0.28, 6.32, 41.76], [-8.61, 4.43, 41.72], [-2.95, 6.33, 41.73], [-9.79, -3.18, 40.27], [-1.6, 0.61, 40.3], [-3.01, 6.33, 38.69], [-0.46, 0.62, 38.9], [-0.08, 6.33, 38.77], [-1.64, 0.64, 37.61], [-7.15, 0.63, 57.47], [-8.51, -1.27, 56.4], [-5.97, 0.63, 56.18], [-5.57, -1.27, 56.33], [-7.1, 0.63, 54.78], [-4.3, 0.63, 54.8], [-5.78, -1.28, 53.31], [-3.12, 0.63, 53.37], [-8.44, -1.27, 53.35], [-4.34, 0.63, 51.93], [-7.08, 0.63, 51.87], [-8.53, -1.29, 50.44], [-5.85, 0.6, 50.44], [-5.69, -1.28, 50.45], [-7.08, 0.63, 49.02], [-4.34, 0.63, 48.96], [-5.78, -1.29, 47.54], [-3.11, 0.6, 47.54], [-8.43, -1.28, 47.54], [-4.34, 0.63, 46.12], [-7.08, 0.63, 46.06], [-8.53, -1.29, 44.63], [-5.85, 0.6, 44.63], [-5.69, -1.28, 44.64], [-7.09, 0.62, 43.22], [-4.35, 0.62, 43.13], [-5.77, -1.29, 41.76], [-3.12, 0.62, 41.72], [-8.45, -1.28, 41.74], [-4.3, 0.6, 40.27], [-7.09, 0.6, 40.3], [-8.51, -1.28, 38.63], [-5.95, 0.62, 38.9], [-5.57, -1.28, 38.73], [-7.14, 0.64, 37.61], [-1.66, 4.43, 57.47], [-3.02, 2.53, 56.4], [-0.47, 4.43, 56.18], [-0.08, 2.53, 56.33], [-1.61, 4.43, 54.78], [-9.79, 0.63, 54.8], [-0.28, 2.53, 53.31], [-8.61, 0.63, 53.37], [-2.95, 2.53, 53.35], [-9.83, 0.63, 51.93], [-1.59, 4.44, 51.87], [-3.04, 2.52, 50.44], [-0.36, 4.4, 50.44], [-0.2, 2.53, 50.45], [-1.59, 4.44, 49.02], [-9.83, 0.63, 48.96], [-0.29, 2.52, 47.54], [-8.6, 0.6, 47.54], [-2.94, 2.53, 47.54], [-9.83, 0.63, 46.12], [-1.59, 4.44, 46.06], [-3.04, 2.52, 44.63], [-0.36, 4.4, 44.63], [-0.2, 2.53, 44.64], [-1.6, 4.42, 43.22], [-9.84, 0.62, 43.13], [-0.28, 2.52, 41.75], [-8.61, 0.61, 41.72], [-2.95, 2.52, 41.72], [-9.79, 0.61, 40.27], [-1.6, 4.43, 40.3], [-3.02, 2.52, 38.69], [-0.46, 4.42, 38.9], [-0.08, 2.52, 38.8], [-1.64, 4.4, 37.61]], "largest_force_eV_per_A": 0.078}, "notes_on_the_results": {"warnings": ["Spin–orbit coupling may close or invert Bi₂Te₃'s gap, so its edges may be out by a few tenths of an eV.", "The slab of BaTiO₃ carries a field, by which its levels are put 0.20 eV lower at the interface than in its middle. The values are less sure for that.", "In the slab of BaTiO₃, the elements' potentials have shifted from the bulk's by amounts that differ by 0.35 eV, and their mean places its edges.", "BaTiO₃'s bare levels, and so the dipole, are those of its partly filled plane, and may be far from a real surface's. So may the line-up, where the crystals hardly bond.", "The comparison with measurements had no search of the whole zone, and took every spin–orbit shift from r²SCAN, so it doesn't test how the edges of Bi₂Te₃ are found here."]}, "run_times": ["structure search with the learned potential PET-MAD and D3 (215 atoms): 329 s on 16 vCPUs (AMD EPYC).", "r²SCAN+rVV10 potentials and edges of a bulk crystal in our DFT code, 2 runs (5 atoms): 7 to 8 s each on 16 vCPUs (AMD EPYC, Intel Xeon).", "HSE06 band edges of a bulk crystal in our DFT code, 2 runs (5 atoms): 6 to 10 s each on 16 vCPUs (AMD EPYC).", "r²SCAN+rVV10 relaxation of a slab in our DFT code, 3 runs (75 to 215 atoms): 69 to 1,703 s each on 16 vCPUs (AMD EPYC, Intel Xeon).", "r²SCAN+rVV10 single point of a slab in our DFT code, 3 runs (75 to 215 atoms): 116 to 644 s each on 16 vCPUs (Intel Xeon).", "HSE06 band edges of Bi₂Te₃, at listed points and over the zone, in our DFT code (5 atoms): 14 s on 16 vCPUs (AMD EPYC).", "HSE06 band edges of Bi₂Te₃ over the zone, without and with spin–orbit coupling, each started from r²SCAN, in our DFT code (5 atoms): 174 s on 16 vCPUs (Intel Xeon).", "HSE06 band edges of BaTiO₃, at listed points and over the zone, in our DFT code (5 atoms): 9 s on 16 vCPUs (AMD EPYC)."]}